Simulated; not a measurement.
{"formula": "LaPt2P2", "space_group": "I4/mmm", "property": "Bader charges", "method": {"name": "r²SCAN, with Bader's analysis of the density", "program": "our DFT code", "known_error": "In our tests on over 100 crystals, our DFT code's and VASP's mean charges of an element differed by 0.01 e in the median, and by about 0.3 e at most, in perchlorates, where our DFT code's match a calculation with all the electrons."}, "notes": ["Sites are numbered by element in the order of the structure's list, and are given only where an element's atoms differ by 0.05 e or more.", "A Bader charge is not an oxidation state: in a salt it's usually smaller, and in an alloy it also counts how the atoms share the space.", "Our own script averages the atoms' charges, and gives any maximum of the density on a bond between two like atoms of a non-metal or metalloid to those atoms.", "Electrons between the atoms, as in an electride, count as an atom's unless the density has a maximum there.", "The values leave out spin–orbit coupling."], "caution": "The crystal's structure or ground state is in some doubt; see the notes after the results.", "values": {"mean_charges_e": {"La": 1.7, "Pt": -0.6, "P": -0.25}, "charges_of_unlike_sites_e": {"Pt1": -0.51, "Pt2": -0.7, "P1": -0.15, "P2": -0.34}, "mean_basin_volumes_Å3": {"La": 19.8, "Pt": 19.7, "P": 15.4}}, "structure": {"cell": {"a": 4.324, "c": 19.27}, "sites": [["La", "4e", 0, 0, 0.1256], ["Pt", "4c", 0, 0.5, 0], ["Pt", "4e", 0, 0, 0.3049], ["P", "4d", 0, 0.5, 0.25], ["P", "4e", 0, 0, 0.4302]], "relaxed_in": "r²SCAN", "starting_structure": "a guess, made by putting other elements into another crystal's structure, and relaxing or resizing it with learned potentials"}, "ground_state": {"method": "r²SCAN", "program": "our DFT code", "energy_above_hull_meV_per_atom": 83, "magnetic_order": "none"}, "notes_on_the_results": {"notes": ["The remaining notes are on the crystal's structure and ground state.", "Learned potentials relaxed some other structures of this formula and put them higher, and DFT didn't calculate them, so one may still be lower."]}, "run_times": {"this_property": ["Our DFT code, r²SCAN single point with Bader charges (10 atoms, 512 k-points): 30 s on 4 vCPUs (AMD EPYC)."]}}